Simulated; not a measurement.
{"material": "amorphous Al₆₆Si₂₄Ta₁₀ oxide", "family": "silicate, aluminate and oxynitride glasses", "design": {"Al": 66, "Mg": 0, "Sr": 0, "La": 0, "Y": 0, "Sc": 0, "Ta": 10, "Ti": 0, "nitrogen": 0}, "nominal_atomic_percent": {"Al": 24.27, "Si": 8.82, "Ta": 3.68, "O": 63.23}, "method": "One small cell of this glass, which a learned potential quenched from the melt. r²SCAN in the DFT code relaxed the atoms without spin, in a cell whose volume the potential had set, and HSE06 was run on the result. A gap lies between a cell's highest filled and lowest empty levels at Γ, so tail and defect states count. The formation energy is from the elements' crystals and O₂ and N₂ molecules, with no correction. The quench is many orders of magnitude faster than any real melt's, and the glass has no hydrogen or pores, so a deposited film may be denser or lighter. This composition may crystallise or unmix when it is really melted.", "check_against_measurements": "None of these values has been checked against measurements.", "atoms_in_the_cell": {"Al": 19, "O": 50, "Si": 7, "Ta": 3}, "shows_crystalline_order": false, "formation_energy_ev_per_atom": -3.008, "r2scan_gap_ev": 3.974, "hse06_gap_ev": 5.165, "relaxation": {"converged": true, "steps": 9, "energy_change_ev": -0.117, "largest_force_left_ev_per_angstrom": 0.019}, "structure_from_the_learned_potential": {"cubic_cell_side_angstrom": 10.06, "positions_angstrom": {"Al": [[0.779, 5.462, 6.288], [8.238, 6.522, 8.105], [8.453, 6.746, 1.609], [0.43, 9.816, 0.34], [5.668, 2.281, 0.708], [0.169, 0.025, 3.476], [2.619, 2.173, 0.664], [8.878, 4.476, 10.016], [4.002, 9.565, 4.646], [2.942, 9.493, 2.1], [6.418, 3.747, 8.224], [4.03, 10.028, 9.42], [3.889, 2.482, 3.387], [6.413, 5.211, 5.48], [3.955, 3.598, 5.984], [0.592, 6.742, 9.304], [8.482, 1.544, 1.318], [3.818, 7.082, 9.868], [8.7, 4.012, 3.029]], "O": [[9.151, 2.84, 0.434], [0.479, 4.819, 9.352], [2.252, 4.778, 7.169], [2.848, 3.832, 4.451], [1.867, 0.604, 1.084], [2.428, 6.12, 9.385], [8.931, 6.58, 9.963], [5.078, 2.919, 4.683], [0.144, 3.902, 5.749], [9.976, 6.504, 7.547], [7.029, 6.546, 6.552], [0.712, 1.561, 4.192], [4.583, 6.242, 1.154], [5.463, 4.348, 6.756], [3.569, 2.153, 6.791], [5.65, 3.616, 9.737], [0.953, 8.243, 10.033], [7.808, 4.819, 8.55], [7.984, 2.392, 2.826], [6.955, 7.505, 2.147], [5.194, 8.718, 5.646], [7.397, 9.825, 6.684], [8.704, 1.816, 5.767], [6.961, 1.045, 0.487], [9.212, 0.273, 9.266], [0.36, 4.097, 3.095], [1.502, 8.741, 3.155], [6.649, 1.02, 4.441], [2.679, 0.256, 8.401], [2.537, 3.266, 9.426], [3.706, 8.731, 0.559], [9.52, 0.206, 1.832], [2.16, 5.953, 2.832], [7.497, 8.129, 8.466], [4.094, 8.416, 3.2], [9.716, 7.035, 2.732], [4.199, 1.361, 0.442], [8.203, 4.988, 1.66], [5.425, 5.936, 4.206], [2.73, 3.232, 2.135], [5.512, 2.613, 2.447], [2.763, 9.895, 5.785], [1.023, 1.593, 6.819], [7.115, 2.129, 7.959], [8.909, 9.547, 4.489], [7.346, 4.067, 4.363], [1.037, 6.637, 5.007], [5.559, 9.784, 8.553], [4.688, 7.295, 8.337], [3.626, 0.717, 3.312]], "Si": [[0.202, 2.279, 5.59], [6.535, 2.567, 3.825], [2.521, 0.94, 6.939], [1.068, 7.083, 3.467], [2.012, 4.603, 8.794], [1.93, 4.341, 3.152], [7.934, 0.467, 5.299]], "Ta": [[5.949, 8.152, 7.26], [7.463, 0.449, 8.602], [5.262, 6.988, 2.686]]}}, "structure_relaxed_by_dft": {"cubic_cell_side_angstrom": 10.06, "positions_angstrom": {"Al": [[0.754, 5.467, 6.3], [8.23, 6.531, 8.118], [8.441, 6.731, 1.616], [0.425, 9.816, 0.33], [5.679, 2.272, 0.689], [0.146, 0.027, 3.483], [2.623, 2.175, 0.643], [8.867, 4.473, 10.029], [3.998, 9.585, 4.655], [2.942, 9.512, 2.091], [6.432, 3.732, 8.215], [4.028, 10.03, 9.398], [3.902, 2.505, 3.364], [6.43, 5.217, 5.469], [3.991, 3.564, 5.977], [0.573, 6.742, 9.312], [8.477, 1.534, 1.308], [3.832, 7.07, 9.872], [8.717, 3.983, 3.016]], "O": [[9.147, 2.843, 0.457], [0.477, 4.832, 9.392], [2.197, 4.778, 7.189], [2.847, 3.818, 4.446], [1.859, 0.617, 1.078], [2.433, 6.121, 9.392], [8.908, 6.569, 9.966], [5.078, 2.911, 4.668], [0.096, 3.919, 5.724], [9.96, 6.512, 7.562], [7.036, 6.552, 6.552], [0.664, 1.554, 4.214], [4.597, 6.241, 1.183], [5.491, 4.343, 6.74], [3.642, 2.153, 6.845], [5.663, 3.614, 9.726], [0.936, 8.238, 10.06], [7.815, 4.809, 8.536], [7.987, 2.368, 2.828], [6.956, 7.538, 2.153], [5.162, 8.702, 5.649], [7.387, 9.773, 6.675], [8.716, 1.774, 5.836], [6.97, 1.036, 0.457], [9.232, 0.305, 9.242], [0.375, 4.099, 3.054], [1.499, 8.737, 3.151], [6.652, 1.039, 4.476], [2.662, 0.27, 8.405], [2.549, 3.262, 9.4], [3.706, 8.73, 0.541], [9.51, 0.188, 1.818], [2.161, 5.958, 2.823], [7.494, 8.143, 8.485], [4.11, 8.435, 3.19], [9.711, 7.019, 2.729], [4.201, 1.359, 0.436], [8.174, 4.981, 1.675], [5.439, 5.922, 4.184], [2.745, 3.24, 2.119], [5.528, 2.611, 2.432], [2.765, 9.956, 5.78], [1.072, 1.678, 6.83], [7.129, 2.094, 8.002], [8.88, 9.543, 4.471], [7.353, 4.048, 4.367], [1.024, 6.628, 5.006], [5.543, 9.78, 8.514], [4.7, 7.286, 8.337], [3.608, 0.734, 3.308]], "Si": [[0.189, 2.29, 5.613], [6.544, 2.563, 3.815], [2.537, 0.981, 6.953], [1.064, 7.078, 3.466], [1.993, 4.606, 8.807], [1.937, 4.342, 3.144], [7.933, 0.457, 5.315]], "Ta": [[5.949, 8.152, 7.256], [7.485, 0.41, 8.595], [5.28, 7.012, 2.695]]}}, "run_times": ["a learned potential's quench at 7 K/ps in LAMMPS, 4 melts to a run, 4 runs (400 to 402 atoms): 3,631 to 4,289 s each on 4 vCPUs (AMD EPYC).", "a learned potential's quench of 6 small cells in LAMMPS (79 atoms): 223 s on 4 vCPUs (AMD EPYC).", "r²SCAN relaxation, 6 runs (79 atoms): 27 to 68 s each on 16 vCPUs (AMD EPYC).", "r²SCAN single point, 6 runs (79 atoms): 6 to 11 s each on 16 vCPUs (AMD EPYC, Intel Xeon).", "HSE06 single point, 6 runs (79 atoms): 13 to 36 s each on 16 vCPUs (AMD EPYC, Intel Xeon)."]}